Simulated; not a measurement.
{"material": "I4/mmm VNi₃(001) on F-43m BN(110)", "family": "metals on semiconductors and insulators", "design": {"substrate": "BN F-43m", "film": "VNi3", "fit": 1}, "method": "One abrupt interface between two stoichiometric slabs in vacuum, at 0 K, with the film strained to the substrate. Indices are on the axes of each space group's standard setting. Each crystal was relaxed beforehand in r²SCAN+rVV10 in VASP. The learned potential PET-MAD ranked its faces and endings, and with D3 chose the arrangement, and but for magnetic metals and some other magnets set the film's thinning and inner displacements and each slab's far face, which DFT holds as they are. r²SCAN+rVV10 in our DFT code (PAW, 480 eV, dipole correction) relaxed up to 6 Å on each side of the interface, and the same atoms of each slab alone, for up to three pairs of endings. The values are those of the pair with the highest work of separation less the cost of its two cuts, which is the potential's less what the bare slabs gain in DFT. Band edges are those of the unstrained bulk crystals in HSE06, plus any spin–orbit shift from r²SCAN in VASP, lined up by the atoms' potentials in each slab's middle, and followed to the interface along any field there.", "check_against_measurements": {"summary": "The barriers were compared with published measurements on 249 pairs, whatever face was measured and with a pair's two barriers related by its measured gap, and were 0.45 eV off for electrons and 0.53 for holes (root mean square), with the largest misses on wide gaps. Their differences between two substrates under one metal beat predicting none, though for electrons only narrowly without the gaps of over 5 eV, but those between two metals on one substrate didn't: they were 0.44 eV off against 0.38, though 70% of those measured at 0.2 eV or more had the right sign. The works were compared with those of 62 pairs, mostly from liquid drops on ceramics or glass and then raised by 28% (the median by which the solid metals' calculated surface energies exceed their liquids' measured surface tensions), and were 0.76 J/m² too high on average, most of all on nitrides, SiC and diamond, and their differences were worse than predicting none (1.04 against 0.54 J/m²). The dipole is unchecked. Where two metals' barriers were calculated to differ by 0.65 eV or more, the measured difference was typically a third of that, so a ranking of metals is the calculation's, and may not hold in real contacts. The 25 electron barriers that were calculated at 0.6 eV or less, with 1.5 eV or more for holes, were 0.5 eV too low on average. About a fifth of the library was added after this comparison: most of its magnets, ordered alloys and semimetals, every crystal of over 24 atoms, and those with Pr, Nd or a noble gas. Eleven electron barriers with those metals, seven of them Cr's, were then 0.77 eV off, or 0.43 without Cr on BN, which was 2.2 eV too low. Three more were stopped unfinished.", "properties": {"electron barrier": {"bar": "missed, with an error in a change of substrate of 0.63 eV, against a bar of 0.40 and 1.31 for predicting no change", "least_change_taken_as_resolved": "0.65 eV"}, "hole barrier": {"bar": "missed, with an error in a change of substrate of 0.80 eV, against a bar of 0.40 and 1.71 for predicting no change", "least_change_taken_as_resolved": "0.8 eV"}}, "failed": {"a barrier's change between two metals on one substrate": "an error of 0.44 eV, against a bar of 0.40 and 0.38 for predicting no change", "work of separation": "an error in a change of 1.04 J/m², against a bar of 0.45 and 0.54 for predicting no change"}}, "known_limit": "Against measurements of liquid metals on crystals with a gap, this method's works of separation did worse than predicting no change. They are those of ideal, clean faces, and can be many times the measured ones, above all on diamond, SiC and nitrides. Our DFT code often warns that a k-mesh, which is shifted off Γ, lacks the crystal's symmetry. For 107 bulk crystals with that warning, the HSE06 gaps were within 0.1 eV of VASP's. Its effect on the slabs is untested.", "warnings": ["Nothing tests how far the two crystals would react in time, or whether this interface could be grown. Other faces, endings or oxygen contents can give very different values."], "substrate": {"formula": "BN", "space_group": "F-43m", "lattice_lengths_A": [3.611, 3.611, 3.611], "face": "(110)", "cells_in_the_ending": 1, "outer_planes_before_relaxing": "BN, BN at 1.3 Å, BN at 2.6 Å", "on_the_relaxed_bare_face": "each element's outermost atom lies at a depth of 0.0 Å for N and 0.2 Å for B", "hse06_gap_eV": 5.79, "r2scan_rvv10_gap_without_spin_orbit_coupling_eV": 4.96, "spin_orbit_coupling_included": false, "bare_ionisation_energy_eV": 7.96, "bare_electron_affinity_eV": 2.16}, "film": {"formula": "VNi3", "space_group": "I4/mmm", "lattice_lengths_A": [3.484, 3.484, 7.109], "face": "(001)", "cells_in_the_ending": 1, "outer_planes_before_relaxing": "VNi, Ni₂ at 1.8 Å", "on_the_relaxed_bare_face": "each element's outermost atom lies at a depth of 0.0 Å for V and 0.1 Å for Ni", "note": "The lattice lengths are the unstrained crystal's, and the bare levels the strained film's.", "bare_work_function_eV": 4.84}, "fit": "3 cells of VNi₃(001) on 4 of BN(110), with [110] along [1-10], in 36.9 Å² and 136 atoms; the film is strained by +3.6% and −2.3% in the plane and −0.6% along its normal", "values": {"electron_barrier_eV": 3.0, "hole_barrier_eV": 2.8, "work_of_separation_J_per_m2": 3.15, "shortest_distance_across_A": 1.9, "interface_dipole_eV": -0.32}, "standard_errors": {}, "definitions": {"electron_barrier_eV": "The substrate's conduction edge less the Fermi level.", "hole_barrier_eV": "The Fermi level less the substrate's valence edge.", "work_of_separation_J_per_m2": "The energy to part the interface into two relaxed slabs, with the film still strained.", "shortest_distance_across_A": "The shortest distance between an atom of the substrate and one of the film.", "interface_dipole_eV": "How far joining raises the film's levels against the substrate's, from where a common vacuum level puts them."}, "search": ["the learned potential PET-MAD, with D3's dispersion, relaxed 32 placings of 2 pairs of endings, and has a work of separation of 3.07 J/m² for this one", "BN ends, before relaxing and in one cell of its face, in BN, BN at 1.3 Å, BN at 2.6 Å", "VNi₃ ends, before relaxing and in one cell of its face, in VNi, Ni₂ at 1.8 Å"], "other_endings": ["in the same DFT with VNi₃ ending in Ni₂, VNi at 1.8 Å, which ranks 0.52 J/m² behind: electron barrier 3.01 eV, hole barrier 2.78 eV, dipole −0.58 eV and work of separation 2.62 J/m², with a bare work function of 4.60 eV for VNi₃ and Ni–N nearest across (its joined cell's furthest atom, of Ni, moved 0.14 Å)"], "bonding": "shortest distance across 1.90 Å (Ni–N, the film's atom first); contacts within 1.17 times their covalent radii and 0.7 Å of both atoms' shortest: Ni–N 8.1 per nm² at 1.90–2.16 Å, V–N 10.8 per nm² at 1.97–2.41 Å, Ni–B 10.8 per nm² at 2.13–2.26 Å, V–B 16.3 per nm² at 2.37–2.59 Å", "structure": {"cell_A": [[-5.106, 0.0, 0.0], [-2.553, -7.221, 0.0], [0.0, 0.0, 40.32]], "symbols": "B N B N B N B N B N B N B N B N B N B N B N B N B N B N B N B N B N B N B N B N B N B N B N B N B N B N B N B N B N B N B N B N B N B N B N B N B N B N B N B N B N B N B N B N Ni Ni V Ni Ni Ni V Ni Ni Ni V Ni Ni Ni V Ni Ni Ni V Ni Ni Ni V Ni Ni Ni V Ni Ni Ni V Ni Ni Ni V Ni Ni Ni V Ni Ni Ni V Ni Ni Ni V Ni", "substrate_atoms": 88, "positions_from_the_learned_potential_A": [[-5.11, -0.19, 7.04], [-3.83, -0.85, 6.82], [-3.83, -1.81, 8.05], [-5.11, -2.69, 8.06], [-5.11, -3.61, 9.39], [-3.83, -0.9, 9.37], [-3.83, -1.81, 10.64], [-5.11, -2.71, 10.64], [-5.11, -0.0, 11.92], [-3.83, -0.9, 11.92], [-3.83, -1.81, 13.19], [-5.11, -2.71, 13.19], [-5.11, -3.61, 14.47], [-3.83, -0.9, 14.47], [-3.83, -1.81, 15.74], [-5.11, -2.71, 15.74], [-5.11, -3.6, 17.01], [-3.83, -0.91, 17.01], [-3.83, -1.82, 18.28], [-5.11, -2.7, 18.33], [-5.08, -3.71, 19.5], [-3.83, -0.89, 19.48], [-2.55, -0.19, 7.04], [-1.28, -0.85, 6.82], [-1.28, -1.81, 8.05], [-2.55, -2.69, 8.06], [-2.55, -3.61, 9.39], [-1.28, -0.9, 9.37], [-1.28, -1.81, 10.64], [-2.55, -2.71, 10.64], [-2.55, -0.0, 11.92], [-1.28, -0.9, 11.92], [-1.28, -1.81, 13.19], [-2.55, -2.71, 13.19], [-2.55, -3.61, 14.47], [-1.28, -0.9, 14.47], [-1.28, -1.81, 15.74], [-2.55, -2.71, 15.74], [-2.55, -3.6, 17.01], [-1.28, -0.91, 17.03], [-1.28, -1.8, 18.33], [-2.55, -2.7, 18.33], [-2.58, -3.71, 19.5], [-1.28, -0.77, 19.59], [-5.11, -3.8, 7.04], [-3.83, -4.46, 6.82], [-3.83, -5.42, 8.05], [-5.11, -6.3, 8.06], [-2.55, -0.0, 9.39], [-3.83, -4.51, 9.37], [-3.83, -5.42, 10.64], [-5.11, -6.32, 10.64], [-5.11, -3.61, 11.92], [-3.83, -4.51, 11.92], [-3.83, -5.42, 13.19], [-5.11, -6.32, 13.19], [-2.55, 0.0, 14.47], [-3.83, -4.51, 14.47], [-3.83, -5.42, 15.74], [-5.11, -6.32, 15.74], [-2.56, -0.01, 17.0], [-3.83, -4.5, 17.02], [-3.83, -5.44, 18.25], [-5.12, -6.3, 18.26], [-5.14, -7.22, 19.5], [-3.83, -4.57, 19.53], [-2.55, -3.8, 7.04], [-6.38, -4.46, 6.82], [-6.38, -5.42, 8.05], [-2.55, -6.3, 8.06], [-5.11, -0.0, 9.39], [-6.38, -4.51, 9.37], [-6.38, -5.42, 10.64], [-2.55, -6.32, 10.64], [-2.55, -3.61, 11.92], [-6.38, -4.51, 11.92], [-6.38, -5.42, 13.19], [-2.55, -6.32, 13.19], [-5.11, 0.0, 14.47], [-6.38, -4.51, 14.47], [-6.38, -5.42, 15.74], [-2.55, -6.32, 15.74], [-5.1, -0.01, 17.0], [-6.38, -4.5, 17.02], [-6.38, -5.41, 18.27], [-2.54, -6.3, 18.26], [-7.62, -7.22, 19.5], [-6.38, -4.51, 19.57], [-5.11, -0.15, 33.5], [-5.1, -2.55, 33.5], [-1.28, -1.35, 31.87], [-3.83, -1.35, 31.86], [-5.11, -2.55, 30.08], [-5.11, -0.15, 30.08], [-3.83, -1.35, 28.34], [-1.28, -1.35, 28.34], [-5.11, -0.15, 26.57], [-5.11, -2.55, 26.57], [-1.28, -1.34, 24.81], [-3.83, -1.33, 24.83], [-5.08, -2.55, 23.09], [-5.11, -0.12, 23.04], [-3.83, -1.28, 21.4], [-1.28, -1.48, 21.36], [-2.55, -2.55, 33.5], [-2.55, -4.96, 33.5], [-3.83, -3.76, 31.87], [-6.38, -3.76, 31.86], [-2.55, -4.96, 30.08], [-2.55, -2.55, 30.08], [-6.38, -3.76, 28.34], [-3.83, -3.76, 28.34], [-2.55, -2.55, 26.57], [-2.55, -4.96, 26.57], [-3.83, -3.77, 24.83], [-6.38, -3.77, 24.8], [-2.58, -4.98, 23.01], [-2.58, -2.55, 23.09], [-6.38, -3.76, 21.46], [-3.83, -3.66, 21.25], [-5.11, -4.96, 33.5], [-2.55, -0.15, 33.5], [-6.38, -6.16, 31.87], [-3.83, -6.16, 31.86], [-2.55, -0.15, 30.08], [-5.11, -4.96, 30.08], [-3.83, -6.16, 28.34], [-6.38, -6.16, 28.34], [-5.11, -4.96, 26.57], [-2.55, -0.15, 26.57], [-6.38, -6.15, 24.82], [-3.83, -6.16, 24.82], [-2.55, -0.12, 23.04], [-5.08, -4.98, 23.01], [-3.83, -6.23, 21.21], [-6.38, -6.12, 21.05]], "relaxed_positions_A": [[-5.11, -0.19, 7.04], [-3.83, -0.85, 6.82], [-3.83, -1.81, 8.05], [-5.11, -2.69, 8.06], [-5.11, -3.61, 9.39], [-3.83, -0.9, 9.37], [-3.83, -1.81, 10.64], [-5.11, -2.71, 10.64], [-5.11, 0.0, 11.92], [-3.83, -0.9, 11.92], [-3.83, -1.81, 13.19], [-5.11, -2.71, 13.19], [-5.11, -3.61, 14.47], [-3.83, -0.9, 14.47], [-3.83, -1.81, 15.74], [-5.11, -2.71, 15.74], [-5.11, -3.61, 17.02], [-3.83, -0.92, 17.01], [-3.83, -1.83, 18.3], [-5.11, -2.71, 18.33], [-5.07, -3.7, 19.52], [-3.83, -0.9, 19.48], [-2.55, -0.19, 7.04], [-1.28, -0.85, 6.82], [-1.28, -1.81, 8.05], [-2.55, -2.69, 8.06], [-2.55, -3.61, 9.39], [-1.28, -0.9, 9.37], [-1.28, -1.81, 10.64], [-2.55, -2.71, 10.64], [-2.55, 0.0, 11.92], [-1.28, -0.9, 11.92], [-1.28, -1.81, 13.19], [-2.55, -2.71, 13.19], [-2.55, -3.61, 14.47], [-1.28, -0.9, 14.47], [-1.28, -1.81, 15.74], [-2.55, -2.71, 15.74], [-2.55, -3.61, 17.02], [-1.28, -0.91, 17.03], [-1.28, -1.8, 18.35], [-2.55, -2.71, 18.33], [-2.58, -3.7, 19.52], [-1.28, -0.78, 19.58], [-5.11, -3.8, 7.04], [-3.83, -4.46, 6.82], [-3.83, -5.42, 8.05], [-5.11, -6.3, 8.06], [-2.55, -0.0, 9.39], [-3.83, -4.51, 9.37], [-3.83, -5.42, 10.64], [-5.11, -6.32, 10.64], [-5.11, -3.61, 11.92], [-3.83, -4.51, 11.92], [-3.83, -5.42, 13.19], [-5.11, -6.32, 13.19], [-2.55, 0.0, 14.47], [-3.83, -4.51, 14.47], [-3.83, -5.42, 15.74], [-5.11, -6.32, 15.74], [-2.56, -0.01, 17.01], [-3.83, -4.51, 17.02], [-3.83, -5.45, 18.28], [-5.12, -6.3, 18.27], [-5.16, -7.22, 19.52], [-3.83, -4.58, 19.56], [-2.55, -3.8, 7.04], [-6.38, -4.46, 6.82], [-6.38, -5.42, 8.05], [-2.55, -6.3, 8.06], [-5.11, -0.0, 9.39], [-6.38, -4.51, 9.37], [-6.38, -5.42, 10.64], [-2.55, -6.32, 10.64], [-2.55, -3.61, 11.92], [-6.38, -4.51, 11.92], [-6.38, -5.42, 13.19], [-2.55, -6.32, 13.19], [-5.11, 0.0, 14.47], [-6.38, -4.51, 14.47], [-6.38, -5.42, 15.74], [-2.55, -6.32, 15.74], [-5.1, -0.01, 17.01], [-6.38, -4.5, 17.02], [-6.38, -5.41, 18.28], [-2.54, -6.3, 18.27], [-7.61, -7.22, 19.52], [-6.38, -4.5, 19.6], [-5.11, -0.15, 33.54], [-5.11, -2.56, 33.53], [-1.28, -1.35, 31.9], [-3.83, -1.35, 31.89], [-5.11, -2.56, 30.12], [-5.11, -0.15, 30.12], [-3.83, -1.35, 28.37], [-1.28, -1.35, 28.37], [-5.11, -0.15, 26.61], [-5.11, -2.56, 26.61], [-1.28, -1.35, 24.85], [-3.83, -1.33, 24.85], [-5.09, -2.55, 23.11], [-5.13, -0.13, 23.06], [-3.84, -1.28, 21.41], [-1.28, -1.49, 21.35], [-2.55, -2.56, 33.54], [-2.55, -4.97, 33.53], [-3.83, -3.76, 31.9], [-6.38, -3.76, 31.89], [-2.55, -4.96, 30.12], [-2.55, -2.56, 30.12], [-6.38, -3.76, 28.37], [-3.83, -3.76, 28.37], [-2.55, -2.56, 26.61], [-2.55, -4.96, 26.61], [-3.83, -3.77, 24.87], [-6.38, -3.78, 24.82], [-2.59, -4.98, 23.06], [-2.58, -2.55, 23.11], [-6.38, -3.81, 21.5], [-3.82, -3.62, 21.26], [-5.11, -4.96, 33.54], [-2.55, -0.15, 33.53], [-6.38, -6.17, 31.9], [-3.83, -6.17, 31.89], [-2.55, -0.15, 30.12], [-5.11, -4.96, 30.12], [-3.83, -6.17, 28.37], [-6.38, -6.17, 28.37], [-5.11, -4.96, 26.61], [-2.55, -0.15, 26.61], [-6.38, -6.17, 24.85], [-3.83, -6.17, 24.86], [-2.54, -0.13, 23.06], [-5.07, -4.98, 23.06], [-3.83, -6.23, 21.22], [-6.39, -6.11, 21.06]], "largest_force_eV_per_A": 0.054}, "run_times": ["structure search with the learned potential PET-MAD and D3 (136 atoms): 756 s on 16 vCPUs (AMD EPYC).", "r²SCAN+rVV10 potentials and edges of a bulk crystal in our DFT code (2 atoms): 5 s on 16 vCPUs (AMD EPYC).", "HSE06 band edges of a bulk crystal in our DFT code (2 atoms): 6 s on 16 vCPUs (AMD EPYC).", "r²SCAN+rVV10 relaxation of a slab in our DFT code, 5 runs (48 to 136 atoms): 46 to 639 s each on 16 vCPUs (AMD EPYC, Intel Xeon).", "r²SCAN+rVV10 single point of a slab in our DFT code, 5 runs (48 to 136 atoms): 76 to 383 s each on 16 vCPUs (AMD EPYC, Intel Xeon)."]}